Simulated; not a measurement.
{"formula": "La2MgGe6", "space_group": "C2/m", "property": "plasma frequency and Fermi velocity", "method": {"name": "r²SCAN", "program": "The DFT code and BoltzTraP2 26.3.1", "known_error": "In our tests on 28 metals, its plasma frequencies missed the measured ones by 13% in the median and were mostly too high, most of all in the magnets Fe and FeSn, at 1.7 and 2.6 times the measured."}, "notes": ["BoltzTraP2 interpolated the bands from 368 irreducible k-points. The sums over the Fermi surface are at 300 K, without spin–orbit coupling. The plasma frequency is Drude's, unscreened. All electrons are taken to have one mean free path λ, which isn't calculated. Correlations that make electrons heavier are left out."], "structure": {"cell": {"a": 8.543, "b": 8.999, "c": 10.827, "beta": 101.49}, "sites": [["La", "8j", 0.0837, 0.2488, 0.3328], ["Mg", "4i", 0.2072, 0, 0.8288], ["Ge", "4i", 0.0798, 0, 0.1108], ["Ge", "4i", 0.1439, 0, 0.5663], ["Ge", "4i", 0.3586, 0, 0.4251], ["Ge", "4i", 0.4755, 0, 0.1108], ["Ge", "8j", 0.2224, 0.2956, 0.8895]], "relaxed_in": "r²SCAN", "starting_structure": "a guess, made by putting other elements into another crystal's structure, and relaxing or resizing it with learned potentials"}, "values": {"plasma_frequency_eV": 2.08, "rms_fermi_velocity_1e5_m_per_s": 4.55, "resistivity_times_mean_free_path_1e-16_ohm_m2": 56.6, "lowest_plasma_frequency_eV": 1.68, "highest_plasma_frequency_eV": 2.54, "resistivity_times_mean_free_path_along_best_axis_1e-16_ohm_m2": 40.9, "resistivity_times_mean_free_path_along_worst_axis_1e-16_ohm_m2": 80.4}, "ground_state": {"method": "r²SCAN", "program": "dft", "energy_above_hull_meV_per_atom": 0, "magnetic_order": "none"}, "notes_on_the_results": {"notes": ["The plasma frequency is 2.54 eV at 2° from a, 1.92 at 2° from the normal to the ab plane and 1.68 along b, with a root mean square of 2.08. On their own k-mesh, these sums have 0.18 states per eV and atom at the Fermi level.", "The resistivity times λ is 40.9 × 10⁻¹⁶ Ω m² at 3° from a, 62.0 at 3° from the normal to the ab plane and 80.4 along b, with a harmonic mean of 56.6."]}, "run_times": {"this_property": ["r²SCAN single point with band energies, 5 runs (18 atoms, 120 k-points): from 24 s (bands at 57 k-points) to 75 s (bands at 320 k-points) on 16 vCPUs (AMD EPYC), summing to 4.6 min.", "BoltzTraP2, band interpolation and Boltzmann transport, 3 runs (18 atoms): from 3 s (4 bands, 57 irreducible k-points) to 4 s (6 bands, 368 irreducible k-points) on 4 vCPUs (AMD EPYC), summing to 10 s.", "Together these used 74 vCPU-minutes."]}}